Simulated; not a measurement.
{"material": "Fm-3m PrH₂(110) on Fd-3m La₂Hf₂O₇(110)", "family": "metals on semiconductors and insulators", "design": {"substrate": "La2Hf2O7", "film": "PrH2", "fit": 1}, "method": "One abrupt interface between two stoichiometric slabs in vacuum, at 0 K, with the film strained to the substrate. Indices are on the axes of each space group's standard setting. Each crystal was relaxed beforehand in r²SCAN+rVV10 in VASP. The learned potential PET-MAD ranked its faces and endings, and with D3 chose the arrangement, and but for magnetic metals and some other magnets set the film's thinning and inner displacements and each slab's far face, which DFT holds as they are. r²SCAN+rVV10 in our DFT code (PAW, 480 eV, dipole correction) relaxed up to 6 Å on each side of the interface, and the same atoms of each slab alone, for up to three pairs of endings. The values are those of the pair with the highest work of separation less the cost of its two cuts, which is the potential's less what the bare slabs gain in DFT. Band edges are those of the unstrained bulk crystals in HSE06, plus any spin–orbit shift from r²SCAN in VASP, lined up by the atoms' potentials in each slab's middle, and followed to the interface along any field there.", "check_against_measurements": {"summary": "The barriers were compared with published measurements on 249 pairs, whatever face was measured and with a pair's two barriers related by its measured gap, and were 0.45 eV off for electrons and 0.53 for holes (root mean square), with the largest misses on wide gaps. Their differences between two substrates under one metal beat predicting none, though for electrons only narrowly without the gaps of over 5 eV, but those between two metals on one substrate didn't: they were 0.44 eV off against 0.38, though 70% of those measured at 0.2 eV or more had the right sign. The works were compared with those of 62 pairs, mostly from liquid drops on ceramics or glass and then raised by 28% (the median by which the solid metals' calculated surface energies exceed their liquids' measured surface tensions), and were 0.76 J/m² too high on average, most of all on nitrides, SiC and diamond, and their differences were worse than predicting none (1.04 against 0.54 J/m²). The dipole is unchecked. Where two metals' barriers were calculated to differ by 0.65 eV or more, the measured difference was typically a third of that, so a ranking of metals is the calculation's, and may not hold in real contacts. The 25 electron barriers that were calculated at 0.6 eV or less, with 1.5 eV or more for holes, were 0.5 eV too low on average. About a fifth of the library was added after this comparison: most of its magnets, ordered alloys and semimetals, every crystal of over 24 atoms, and those with Pr, Nd or a noble gas. Eleven electron barriers with those metals, seven of them Cr's, were then 0.77 eV off, or 0.43 without Cr on BN, which was 2.2 eV too low. Three more were stopped unfinished.", "properties": {"electron barrier": {"bar": "missed, with an error in a change of substrate of 0.63 eV, against a bar of 0.40 and 1.31 for predicting no change", "least_change_taken_as_resolved": "0.65 eV"}, "hole barrier": {"bar": "missed, with an error in a change of substrate of 0.80 eV, against a bar of 0.40 and 1.71 for predicting no change", "least_change_taken_as_resolved": "0.8 eV"}}, "failed": {"a barrier's change between two metals on one substrate": "an error of 0.44 eV, against a bar of 0.40 and 0.38 for predicting no change", "work of separation": "an error in a change of 1.04 J/m², against a bar of 0.45 and 0.54 for predicting no change"}}, "known_limit": "Against measurements of liquid metals on crystals with a gap, this method's works of separation did worse than predicting no change. They are those of ideal, clean faces, and can be many times the measured ones, above all on diamond, SiC and nitrides. Our DFT code often warns that a k-mesh, which is shifted off Γ, lacks the crystal's symmetry. For 107 bulk crystals with that warning, the HSE06 gaps were within 0.1 eV of VASP's. Its effect on the slabs is untested.", "warnings": ["The 4f electrons of Pr are held in the core, as for a trivalent atom, by pslibrary's PAW files with an added f projector that was set by agreement with VASP.", "Nothing tests how far the two crystals would react in time, or whether this interface could be grown. Other faces, endings or oxygen contents can give very different values."], "caution": "Some of these results are doubtful; see the notes after them.", "substrate": {"formula": "La2Hf2O7", "space_group": "Fd-3m", "lattice_lengths_A": [10.736, 10.736, 10.736], "face": "(110)", "cells_in_the_ending": 1, "outer_planes_before_relaxing": "O₂, LaHf at 0.3 Å, O₂ at 0.7 Å, La₂Hf₂O₆ at 2.2 Å (the cut goes through a plane of O₄, and leaves it partly filled, with O₂)", "on_the_relaxed_bare_face": "each element's outermost atom lies at a depth of 0.0 Å for O, 0.2 Å for La and 0.3 Å for Hf", "hse06_gap_eV": 5.9, "r2scan_rvv10_gap_without_spin_orbit_coupling_eV": 4.76, "spin_orbit_coupling_included": true, "bare_ionisation_energy_eV": 6.66, "bare_electron_affinity_eV": 0.76}, "film": {"formula": "PrH2", "space_group": "Fm-3m", "lattice_lengths_A": [5.542, 5.542, 5.542], "face": "(110)", "cells_in_the_ending": 1, "outer_planes_before_relaxing": "PrH₂, PrH₂ at 2.0 Å", "on_the_relaxed_bare_face": "each element's outermost atom lies at a depth of 0.0 Å for H and 0.2 Å for Pr", "note": "The lattice lengths are the unstrained crystal's, and the bare levels the strained film's.", "bare_work_function_eV": 1.71}, "fit": "4 cells of PrH₂(110) on 1 of La₂Hf₂O₇(110), with [1-10] along [1-10], in 81.5 Å² and 182 atoms; the film is strained by −3.1% and −3.1% in the plane and +1.7% along its normal", "values": {"electron_barrier_eV": 1.32, "hole_barrier_eV": 4.58, "work_of_separation_J_per_m2": 1.32, "shortest_distance_across_A": 2.09, "interface_dipole_eV": -0.37}, "standard_errors": {}, "definitions": {"electron_barrier_eV": "The substrate's conduction edge less the Fermi level.", "hole_barrier_eV": "The Fermi level less the substrate's valence edge.", "work_of_separation_J_per_m2": "The energy to part the interface into two relaxed slabs, with the film still strained.", "shortest_distance_across_A": "The shortest distance between an atom of the substrate and one of the film.", "interface_dipole_eV": "How far joining raises the film's levels against the substrate's, from where a common vacuum level puts them."}, "search": ["the learned potential PET-MAD, with D3's dispersion, relaxed 32 placings, and has a work of separation of 1.50 J/m² for this one", "La₂Hf₂O₇ ends, before relaxing and in one cell of its face, in O₂, LaHf at 0.3 Å, O₂ at 0.7 Å, La₂Hf₂O₆ at 2.2 Å (the cut goes through a plane of O₄, and leaves it partly filled, with O₂)", "PrH₂ ends, before relaxing and in one cell of its face, in PrH₂, PrH₂ at 2.0 Å", "the potential has no spin, and was given La in place of Pr"], "other_endings": [], "bonding": "shortest distance across 2.09 Å (H–Hf, the film's atom first); contacts within 1.17 times their covalent radii and 0.7 Å of both atoms' shortest: H–Hf 2.5 per nm² at 2.09–2.16 Å, Pr–O 4.9 per nm² at 2.39–2.54 Å, H–La 2.5 per nm² at 2.41–2.42 Å", "structure": {"cell_A": [[7.592, 0.0, 0.0], [0.0, 10.736, 0.0], [0.0, 0.0, 44.8]], "symbols": "O O La Hf O O La La Hf Hf O O O O O O O O O O La La Hf Hf O O O O La La Hf Hf O O O O O O O O O O La La Hf Hf O O O O La La Hf Hf O O O O O O O O O O La La Hf Hf O O O O La La Hf Hf O O O O O O O O O O La La Hf Hf O O O O La La Hf Hf O O O O O O O O La Hf O O Pr H H Pr H H Pr H H Pr H H Pr H H Pr H H Pr H H Pr H H Pr H H Pr H H Pr H H Pr H H Pr H H Pr H H Pr H H Pr H H Pr H H Pr H H Pr H H Pr H H Pr H H Pr H H Pr H H Pr H H", "substrate_atoms": 110, "positions_from_the_learned_potential_A": [[5.9, 8.11, 6.68], [1.69, 8.11, 6.68], [3.79, 9.57, 6.89], [7.59, 9.23, 7.02], [1.48, 0.01, 7.24], [6.12, 0.01, 7.23], [1.92, 6.7, 8.65], [5.67, 6.7, 8.65], [1.8, 1.2, 8.84], [5.79, 1.2, 8.84], [3.79, 8.3, 8.7], [0.0, 5.51, 8.78], [0.0, 2.12, 8.77], [3.8, 0.72, 8.51], [0.0, 8.55, 8.83], [3.8, 5.18, 8.76], [1.58, 10.7, 10.34], [2.26, 2.7, 10.2], [5.34, 2.7, 10.2], [6.01, 10.7, 10.34], [7.59, 4.04, 10.5], [3.8, 9.26, 10.74], [7.59, 9.32, 10.73], [3.79, 4.1, 10.53], [6.01, 8.07, 11.01], [5.35, 5.36, 11.03], [2.24, 5.36, 11.02], [1.58, 8.07, 11.01], [5.69, 1.34, 12.55], [1.9, 1.34, 12.55], [5.69, 6.71, 12.55], [1.9, 6.71, 12.55], [7.59, 2.68, 12.55], [3.8, 10.74, 12.55], [3.8, 7.57, 12.55], [0.0, 5.85, 12.55], [3.8, 3.16, 12.55], [0.0, 10.26, 12.55], [5.35, 5.37, 14.11], [6.03, 8.05, 14.11], [1.56, 8.05, 14.11], [2.24, 5.37, 14.11], [3.8, 9.39, 14.45], [0.0, 4.03, 14.45], [3.8, 4.03, 14.45], [0.0, 9.39, 14.45], [2.24, 2.68, 14.79], [1.56, 10.74, 14.79], [6.03, 10.74, 14.79], [5.35, 2.68, 14.79], [1.9, 6.71, 16.34], [5.69, 6.71, 16.34], [1.9, 1.34, 16.34], [5.69, 1.34, 16.34], [3.8, 8.05, 16.34], [0.0, 5.37, 16.34], [0.0, 2.2, 16.34], [3.8, 0.48, 16.34], [0.0, 8.53, 16.34], [3.8, 4.89, 16.34], [1.56, 0.0, 17.9], [2.24, 2.68, 17.9], [5.35, 2.68, 17.9], [6.03, 0.0, 17.9], [0.0, 4.03, 18.24], [3.8, 9.39, 18.24], [0.0, 9.39, 18.24], [3.8, 4.03, 18.24], [6.03, 8.05, 18.58], [5.35, 5.37, 18.58], [2.24, 5.37, 18.58], [1.56, 8.05, 18.58], [5.68, 1.4, 20.02], [1.9, 1.39, 20.02], [5.71, 6.67, 20.11], [1.88, 6.67, 20.11], [7.59, 2.73, 20.23], [3.79, 0.04, 20.09], [3.8, 7.56, 20.18], [0.0, 5.89, 20.1], [3.8, 3.19, 20.22], [0.01, 10.31, 20.12], [5.39, 5.33, 21.68], [6.08, 8.04, 21.71], [1.52, 8.04, 21.71], [2.21, 5.33, 21.68], [3.79, 9.33, 21.91], [0.0, 3.97, 22.28], [3.8, 4.11, 22.19], [7.59, 9.39, 21.94], [2.29, 2.75, 22.7], [1.66, 0.0, 22.22], [5.94, 0.01, 22.21], [5.3, 2.75, 22.71], [1.94, 6.72, 23.82], [5.65, 6.72, 23.83], [1.84, 1.14, 23.8], [5.76, 1.14, 23.8], [3.8, 8.23, 23.9], [0.0, 5.51, 23.97], [0.0, 1.97, 23.93], [3.8, 0.49, 24.03], [7.59, 9.16, 23.96], [3.8, 5.26, 23.93], [1.58, 0.23, 25.7], [6.01, 0.22, 25.7], [3.8, 9.52, 25.79], [0.0, 9.41, 25.94], [5.93, 8.11, 25.93], [1.67, 8.11, 25.93], [3.81, 9.49, 37.87], [5.71, 8.13, 38.12], [1.91, 0.1, 38.11], [1.91, 1.43, 36.03], [3.81, 0.03, 36.0], [3.8, 8.2, 36.0], [3.81, 9.48, 33.95], [1.91, 8.07, 33.97], [5.7, 0.16, 33.96], [1.91, 1.44, 31.92], [3.81, 0.05, 31.94], [3.8, 8.19, 31.94], [3.8, 9.5, 29.92], [1.9, 8.07, 29.86], [1.9, 0.19, 29.83], [1.86, 1.38, 27.83], [3.8, 0.05, 27.88], [3.8, 8.24, 27.89], [3.81, 4.12, 37.87], [5.71, 2.76, 38.12], [1.91, 5.47, 38.11], [1.91, 6.8, 36.03], [3.81, 5.4, 36.0], [3.8, 2.84, 36.0], [3.81, 4.12, 33.95], [1.91, 2.7, 33.97], [5.7, 5.53, 33.96], [1.91, 6.79, 31.92], [3.8, 5.38, 31.89], [3.8, 2.85, 31.9], [3.8, 4.1, 29.83], [1.9, 2.7, 29.84], [1.9, 5.49, 29.89], [1.88, 6.85, 27.88], [3.8, 5.48, 27.8], [3.8, 2.72, 27.81], [0.02, 9.49, 37.87], [1.91, 8.13, 38.12], [5.7, 0.1, 38.11], [5.71, 1.43, 36.03], [0.01, 0.03, 36.0], [0.01, 8.2, 36.0], [0.01, 9.48, 33.95], [5.7, 8.07, 33.97], [1.91, 0.16, 33.96], [5.7, 1.44, 31.92], [0.01, 0.05, 31.95], [0.01, 8.19, 31.95], [0.01, 9.5, 29.93], [5.7, 8.07, 29.86], [5.7, 0.19, 29.83], [5.74, 1.38, 27.83], [0.01, 10.59, 27.78], [0.0, 8.33, 27.85], [0.02, 4.12, 37.87], [1.91, 2.76, 38.12], [5.7, 5.47, 38.11], [5.71, 6.8, 36.03], [0.01, 5.4, 36.0], [0.01, 2.84, 36.0], [0.01, 4.12, 33.95], [5.7, 2.7, 33.97], [1.91, 5.53, 33.96], [5.7, 6.79, 31.92], [0.01, 5.39, 31.91], [0.01, 2.84, 31.92], [0.01, 4.1, 29.87], [5.7, 2.7, 29.83], [5.7, 5.5, 29.89], [5.72, 6.85, 27.89], [0.0, 5.45, 27.87], [0.0, 2.78, 27.85]], "relaxed_positions_A": [[5.9, 8.11, 6.68], [1.69, 8.11, 6.68], [3.79, 9.57, 6.89], [7.59, 9.23, 7.02], [1.48, 0.01, 7.24], [6.12, 0.01, 7.23], [1.92, 6.7, 8.65], [5.67, 6.7, 8.65], [1.8, 1.2, 8.84], [5.79, 1.2, 8.84], [3.79, 8.3, 8.7], [0.0, 5.51, 8.78], [0.0, 2.12, 8.77], [3.8, 0.72, 8.51], [0.0, 8.55, 8.83], [3.8, 5.18, 8.76], [1.58, 10.7, 10.34], [2.26, 2.7, 10.2], [5.34, 2.7, 10.2], [6.01, 10.7, 10.34], [7.59, 4.04, 10.5], [3.8, 9.26, 10.74], [7.59, 9.32, 10.73], [3.79, 4.1, 10.53], [6.01, 8.07, 11.01], [5.35, 5.36, 11.03], [2.24, 5.36, 11.02], [1.58, 8.07, 11.01], [5.69, 1.34, 12.55], [1.9, 1.34, 12.55], [5.69, 6.71, 12.55], [1.9, 6.71, 12.55], [7.59, 2.68, 12.55], [3.8, 10.74, 12.55], [3.8, 7.57, 12.55], [0.0, 5.85, 12.55], [3.8, 3.16, 12.55], [0.0, 10.26, 12.55], [5.35, 5.37, 14.11], [6.03, 8.05, 14.11], [1.56, 8.05, 14.11], [2.24, 5.37, 14.11], [3.8, 9.39, 14.45], [0.0, 4.03, 14.45], [3.8, 4.03, 14.45], [0.0, 9.39, 14.45], [2.24, 2.68, 14.79], [1.56, 10.74, 14.79], [6.03, 10.74, 14.79], [5.35, 2.68, 14.79], [1.9, 6.71, 16.34], [5.69, 6.71, 16.34], [1.9, 1.34, 16.34], [5.69, 1.34, 16.34], [3.8, 8.05, 16.34], [0.0, 5.37, 16.34], [0.0, 2.2, 16.34], [3.8, 0.48, 16.34], [0.0, 8.53, 16.34], [3.8, 4.89, 16.34], [1.56, 0.0, 17.9], [2.24, 2.68, 17.9], [5.35, 2.68, 17.9], [6.03, 0.0, 17.9], [0.0, 4.03, 18.24], [3.8, 9.39, 18.24], [0.0, 9.39, 18.24], [3.8, 4.03, 18.24], [6.03, 8.05, 18.58], [5.35, 5.37, 18.58], [2.24, 5.37, 18.58], [1.56, 8.05, 18.58], [5.68, 1.4, 20.09], [1.91, 1.4, 20.09], [5.71, 6.67, 20.13], [1.89, 6.67, 20.13], [7.59, 2.73, 20.2], [3.8, 0.04, 20.1], [3.8, 7.58, 20.15], [0.0, 5.9, 20.06], [3.8, 3.17, 20.19], [0.0, 10.29, 20.13], [5.39, 5.31, 21.65], [6.06, 8.02, 21.71], [1.53, 8.02, 21.71], [2.2, 5.31, 21.65], [3.8, 9.33, 21.95], [0.0, 3.96, 22.29], [3.8, 4.12, 22.2], [7.59, 9.34, 21.99], [2.29, 2.72, 22.63], [1.63, -0.02, 22.26], [5.97, -0.02, 22.26], [5.31, 2.72, 22.63], [1.92, 6.75, 23.88], [5.67, 6.75, 23.88], [1.84, 1.14, 23.81], [5.75, 1.14, 23.81], [3.8, 8.22, 23.9], [0.0, 5.52, 23.9], [0.0, 1.98, 23.87], [3.8, 0.5, 23.98], [7.59, 8.95, 23.96], [3.8, 5.25, 23.89], [1.56, 0.19, 25.64], [6.03, 0.19, 25.64], [3.8, 9.52, 25.84], [0.0, 9.36, 25.99], [5.92, 8.06, 25.93], [1.67, 8.06, 25.93], [3.8, 9.51, 37.75], [5.7, 8.15, 38.0], [1.9, 0.13, 37.99], [1.9, 1.46, 35.91], [3.8, 0.05, 35.88], [3.79, 8.23, 35.88], [3.8, 9.51, 33.83], [1.9, 8.1, 33.85], [5.7, 0.19, 33.84], [1.9, 1.48, 31.85], [3.8, 0.09, 31.88], [3.8, 8.21, 31.87], [3.8, 9.54, 29.89], [1.9, 8.16, 29.92], [1.9, 0.19, 29.83], [1.86, 1.36, 27.87], [3.8, 0.08, 27.88], [3.8, 8.27, 27.91], [3.8, 4.15, 37.75], [5.7, 2.79, 38.0], [1.9, 5.49, 37.99], [1.9, 6.83, 35.91], [3.8, 5.42, 35.88], [3.79, 2.86, 35.88], [3.8, 4.14, 33.83], [1.9, 2.73, 33.85], [5.7, 5.56, 33.84], [1.9, 6.8, 31.86], [3.8, 5.41, 31.85], [3.8, 2.86, 31.85], [3.8, 4.11, 29.82], [1.9, 2.74, 29.79], [1.91, 5.47, 29.87], [1.88, 6.93, 28.02], [3.8, 5.57, 27.87], [3.8, 2.7, 27.83], [0.01, 9.51, 37.75], [1.9, 8.15, 38.0], [5.7, 0.13, 37.99], [5.7, 1.46, 35.91], [0.0, 0.05, 35.88], [-0.0, 8.23, 35.88], [0.01, 9.51, 33.83], [5.7, 8.1, 33.85], [1.9, 0.19, 33.84], [5.7, 1.48, 31.85], [0.0, 0.08, 31.87], [0.01, 8.22, 31.87], [0.0, 9.54, 29.87], [5.7, 8.16, 29.92], [5.7, 0.19, 29.83], [5.74, 1.36, 27.87], [0.0, 10.6, 27.75], [0.0, 8.37, 27.83], [0.01, 4.15, 37.75], [1.9, 2.79, 38.0], [5.7, 5.49, 37.99], [5.7, 6.83, 35.91], [0.0, 5.42, 35.88], [-0.0, 2.86, 35.88], [0.01, 4.14, 33.83], [5.7, 2.73, 33.85], [1.9, 5.56, 33.84], [5.7, 6.8, 31.86], [0.01, 5.41, 31.86], [0.01, 2.86, 31.86], [0.0, 4.12, 29.82], [5.7, 2.74, 29.79], [5.69, 5.47, 29.87], [5.72, 6.93, 28.02], [0.0, 5.54, 27.87], [0.0, 2.79, 27.81]], "largest_force_eV_per_A": 0.047}, "notes_on_the_results": {"warnings": ["La₂Hf₂O₇'s bare levels, and so the dipole, are those of its partly filled plane, and may be far from a real surface's. So may the line-up, where the crystals hardly bond."]}, "run_times": ["structure search with the learned potential PET-MAD and D3 (182 atoms): 424 s on 16 vCPUs (AMD EPYC).", "r²SCAN+rVV10 potentials and edges of a bulk crystal in our DFT code (22 atoms): 9 s on 16 vCPUs (AMD EPYC).", "HSE06 band edges of a bulk crystal in our DFT code (22 atoms): 20 s on 60 vCPUs (AMD EPYC).", "r²SCAN+rVV10 relaxation of a slab in our DFT code, 3 runs (72 to 182 atoms): 75 to 984 s each on 16 vCPUs (AMD EPYC, Intel Xeon).", "r²SCAN+rVV10 single point of a slab in our DFT code, 3 runs (72 to 182 atoms): 40 to 576 s each on 16 vCPUs (AMD EPYC, Intel Xeon)."]}